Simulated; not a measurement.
{"formula": "CeReH9", "space_group": "P6_3/mmc", "property": "Bader charges", "method": {"name": "r²SCAN, with Bader's analysis of the density", "program": "our DFT code", "known_error": "In our tests on over 100 crystals, our DFT code's and VASP's mean charges of an element differed by 0.01 e in the median, and by about 0.3 e at most, in perchlorates, where our DFT code's match a calculation with all the electrons."}, "notes": ["A Bader charge is not an oxidation state: in a salt it's usually smaller, and in an alloy it also counts how the atoms share the space.", "Our own script averages the atoms' charges, and gives any maximum of the density on a bond between two like atoms of a non-metal or metalloid to those atoms.", "Electrons between the atoms, as in an electride, count as an atom's unless the density has a maximum there.", "The values leave out spin–orbit coupling.", "The remaining notes are on the crystal's structure and ground state.", "r²SCAN leaves the 4f electron of trivalent Ce at the Fermi level, which can make an insulator a metal. A partly filled 4f shell has several states in r²SCAN, and a calculation can end in one that is up to 0.1 eV per atom above the lowest.", "r²SCAN can give a metal moments that are too large, or that the real one lacks, and can choose the wrong order."], "structure": {"cell": {"a": 4.938, "c": 8.862}, "sites": [["Ce", "2a", 0, 0, 0], ["Re", "2c", "1/3", "2/3", 0.25], ["H", "6h", 0.1353, 0.2706, 0.25], ["H", "12k", 0.4751, 0.9502, 0.1141]], "relaxed_in": "r²SCAN", "starting_structure": "a guess, made by putting other elements into another crystal's structure, and relaxing or resizing it with learned potentials"}, "values": {"mean_charges_e": {"Ce": 1.82, "Re": 1.19, "H": -0.33}, "mean_basin_volumes_Å3": {"Ce": 20.5, "Re": 13.4, "H": 6.6}}, "ground_state": {"method": "r²SCAN", "program": "our DFT code", "energy_above_hull_meV_per_atom": 0, "magnetic_order": "ferromagnetic"}, "run_times": {"this_property": ["Our DFT code, r²SCAN single point with Bader charges (22 atoms, 600 k-points, spin-polarised): 29 s on 16 vCPUs (Intel Xeon)."]}}